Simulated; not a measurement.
{"capacitor": "A film of polar (Pca2₁) Hf₀.₅Zr₀.₅O₂ (111), 6 cation planes thick, at the polar bulk's lattice, between Rh(111) electrodes, polarised upwards, with one O vacancy just under cation plane 3 (by its place in the cubic fluorite), on a site that is threefold in the bulk", "model": "It's a periodic stack at 0 K, which starts as one domain with abrupt, coherent interfaces, though the search may move their outermost anions. One slab of the electrode joins the film's top to the next image's bottom, which shorts the capacitor. The cell's area is 45.3 Å², each plane has 4 of the film's cations, and the electrodes are strained onto it. The alloy is one ordered arrangement, with the same composition in every layer, so its gap can differ from a random alloy's. Unless a change is named, the film starts stoichiometric, with each face ending in a whole plane of O, one for each outermost cation. Its polar axis is at about 55° to its normal. Polarisation is counted from the cubic fluorite's, with every O kept between its two planes of cations.", "method": "Plane-wave PAW DFT in VASP 6.6.1 at 520 eV, with 4 irreducible k-points, Gaussian smearing of 0.15 eV and no spin. For each face the learned potential PET-MAD proposed structures, from a basin-hopping search of the registry and the outermost atoms' places, at one orientation of the electrode. Where it found several low ones, they were ranked by three DFT steps each, in a film of 4 cation planes whose middle was held as in the bulk. The whole stack's atoms and its third cell vector were then relaxed in r²SCAN+rVV10, with PET-MAD proposing the steps. Every other method is a single point on that structure. In that relaxed stack PET-MAD tried 2 anions to take. After three DFT steps its best starts had 0.00 eV, 0.02 eV and 0.41 eV (from the unrelaxed site) over the one that was relaxed in r²SCAN+rVV10, as a neutral cell. The defect repeats every 45 Å² (2.2×10¹⁴ cm⁻²), with its nearest image 7.1 Å away. A defect can trade electrons with the electrodes, and a charged one is then a sheet of charge, which can cost more than a dilute one would. The O goes to O₂ at 0 K, with no zero-point energy or correction of the molecule's binding. Where atoms took each other's sites, the defect is given where it ended. The emptied site is carried with the cation planes beside it. The bands' shifts are those of the electrostatic potential at the cations. A barrier is the distance from the Fermi level to the film's band edge, extrapolated to its outermost cations along the straight line of the electrostatic potential at its middle's atoms, whose slope is the field. In a polar (001) fluorite that line is fitted with a tail from each face, which falls to 31% a plane, so its field is the one that the middle would have without the faces' distortions. r²SCAN+rVV10's edges are those of a crystal that repeats the film's middle, on a Γ-centred mesh and without spin–orbit coupling. A layer's offset is null where it lacks a fifth or more of the bulk's anions.", "known_errors": "These energies have no measured values to be checked against. Faces of nearly the same energy can have very different barriers, and the search can miss a lower one. Between HfO₂, Hf₀.₅Zr₀.₅O₂ and ZrO₂ on one electrode, beyond the usual shift between those films, 30% of the barriers differed by over 0.25 eV (14% of their mean), and the worst by 2.5 eV, which can reverse the change on switching. So such a difference may come from the face that was found, and not from the film or electrode.", "numerical_checks": "The relaxation took 19 DFT points, and left a largest force of 0.023 eV/Å. A single point with spin ended with no moment over 0.05 µB.", "doubts": ["Some of these results are doubtful; see the notes after them."], "the_film's_bulk": {"lattice": "stress-free", "atoms_in_its_cell": 12, "that_cell's_r²SCAN+rVV10_edges_A": [5.245, 5.035, 5.057], "angles_deg": [90.0, 90.0, 90.0], "gaps_eV": {"r²SCAN+rVV10": 4.59, "PBEsol": 4.03, "LDA": 3.97, "RPBE": 4.14, "TASK": 5.33, "HSE06": 5.75}, "the_polar_phase's_r²SCAN+rVV10_polarisation_across_the_film_uC_per_cm2": 31.9, "its_PBEsol_optical_permittivity": 5.31}, "the_electrodes": {"crystal": "fcc Rh", "face": "Rh(111)", "r²SCAN+rVV10_bulk_a_b_c_A": [3.795, 3.795, 3.795], "principal_strains_to_fit_the_film_percent": [3.2, 0.5], "atomic_planes": 5, "atoms_in_its_first_plane": {"Rh": 7}}, "energy_to_make_it_eV": {"r²SCAN+rVV10": 4.78, "PBEsol": 4.33, "LDA": 4.75, "RPBE": 3.88, "the_methods_agree_in_sign": "yes", "PBEsol_on_a_finer_k-mesh": 4.29}, "without_the_defect": {"outcome": "It stays polar, with 105% of the bulk's polarisation across its middle.", "r²SCAN+rVV10_barriers_at_the_bottom_and_top_eV": {"for_electrons": [2.06, 2.16], "for_holes": [2.53, 2.43]}, "r²SCAN+rVV10_upward_field_MV_per_cm": 0.7}, "r²SCAN+rVV10_surroundings": {"the_emptied_site": {"height_above_the_bottom_cation_plane_A": 4.72, "its_nearest_atoms_before_A": "Hf 2.03; Zr 2.15; Hf 2.17; O 2.53; O 2.68; O 2.73; O 2.79; O 2.81", "and_after_A": "O 1.34; O 1.79; Hf 2.08; Zr 2.25; O 2.35; Hf 2.37; O 2.67; O 2.68"}, "electrons_that_the_electrode's_own_atoms_gain_at_the_bottom_and_top_by_Bader": [0.8, 0.06], "cation_planes_from_the_bottom": {"height_A": [0.0, 3.01, 5.99, 8.94, 11.89, 14.82], "cations'_offset_above_their_layer's_anions_A": [-0.18, -0.15, 0.16, 0.17, 0.19, 0.25], "that_offset_in_the_bulk_A": [0.17, 0.17, 0.17, 0.17, 0.17, 0.17], "states_at_the_Fermi_level_per_eV_and_cation": [0.067, 0.0037, 0.00017, 0.00024, 0.0047, 0.08], "cations'_mean_Bader_charge_e": [2.53, 2.67, 2.66, 2.67, 2.67, 2.53], "that_offset_without_the_defect_A": [0.14, 0.18, 0.18, 0.18, 0.17, 0.23], "the_defect's_shift_of_the_bands_against_the_Fermi_level_eV": [-0.23, -0.32, -0.29, -0.24, -0.12, -0.03]}}, "r²SCAN+rVV10_structure": {"formula": "O47Hf12Zr12Rh35", "cell_A": [[-3.486, 6.227, 0.0], [-7.27, 0.0, 0.0], [0.837, -3.66, 28.905]], "only_these_atoms_are_printed": "those within 4.5 Å of the defect", "the_emptied_site_x_y_z_A": [-4.23, 2.17, 4.72], "atoms_x_y_z_A": "O -3.41 1.70 0.68; O -5.27 2.97 2.00; O -2.12 3.30 2.19; O -6.94 5.93 2.45; Hf -3.53 1.84 2.79; Hf -5.29 4.77 3.04; Zr -8.75 5.07 3.05; O -3.49 5.73 3.14; Zr -7.16 1.66 3.16; O -7.18 3.69 3.67; O -5.24 1.01 3.80; O -1.88 1.20 3.89; O -3.97 3.34 4.12; O -5.61 5.05 5.19; O -8.74 5.11 5.20; O -7.12 1.80 5.38; Hf -7.23 3.79 5.84; Zr -3.63 3.92 6.00; Zr -1.70 0.79 6.01; O -2.01 2.81 6.07; Hf -5.52 0.73 6.10; O -3.48 5.87 6.58; O -5.28 2.88 6.70; O -3.58 0.48 6.77; O -3.30 3.90 8.21; O -5.66 0.81 8.21; Zr -5.19 2.91 8.94"}, "notes_on_the_results": {"doubts": ["The polar offset reversed at cation planes 1 and 2, so the energy includes that change in the film itself.", "Atoms near the defect ended up to 1.7 Å from their sites, so the energy includes their moving, and it may be spread over several sites.", "Atoms of the film over 6 Å from the defect moved by up to 0.6 Å, so the energy includes a change in the film itself.", "At one face or both, the electrode's atoms moved by a median of up to 1.2 Å against the film, so the energy includes its sliding or rearranging."]}, "run_times": ["r²SCAN+rVV10 relaxation of the film's bulk crystal in VASP (12 atoms): 830 s on 32 vCPUs (AMD EPYC).", "r²SCAN+rVV10, PBEsol, LDA, RPBE, TASK band edges of the film's bulk crystal in VASP (12 atoms): 117 s on 32 vCPUs (AMD EPYC).", "HSE06 band edges of the film's bulk crystal in VASP (12 atoms): 3,415 s on 32 vCPUs (AMD EPYC).", "r²SCAN+rVV10 Berry phases and PBEsol optical permittivity of the film's bulk crystal in VASP (12 atoms): 938 s on 32 vCPUs (AMD EPYC).", "r²SCAN+rVV10 relaxation of an electrode's bulk crystal in VASP (4 atoms): 387 s on 16 vCPUs (AMD EPYC).", "r²SCAN+rVV10 relaxation and single points of a molecule in VASP (2 atoms): 313 s on 16 vCPUs (AMD EPYC).", "search for an interface's structure with the learned potential PET-MAD, 2 runs (71 atoms): 302 to 363 s each on 32 vCPUs (AMD EPYC).", "first relaxation of a capacitor with the learned potential PET-MAD, 7 runs (83 to 107 atoms): 12 to 28 s each on 8 vCPUs (AMD EPYC, Intel Xeon).", "r²SCAN+rVV10 relaxation of a capacitor in VASP, with steps from PET-MAD, 13 runs (83 to 107 atoms): 942 to 4,183 s each on 32 vCPUs (AMD EPYC, Intel Xeon).", "search for a defect's site with the learned potential PET-MAD (107 atoms): 94 s on 32 vCPUs (AMD EPYC).", "r²SCAN+rVV10 single point of a capacitor in VASP, with Bader charges by critic2, 2 runs (106 to 107 atoms): 720 to 823 s each on 32 vCPUs (AMD EPYC, Intel Xeon).", "PBEsol, LDA, RPBE single points of a capacitor in VASP, 2 runs (106 to 107 atoms): 1,029 to 1,217 s each on 32 vCPUs (AMD EPYC, Intel Xeon).", "PBEsol single point of a capacitor in VASP, 2 runs (106 to 107 atoms): 571 to 830 s each on 32 vCPUs (Intel Xeon).", "r²SCAN+rVV10 single point of a capacitor with spin in VASP, 2 runs (106 to 107 atoms): 1,501 to 2,887 s each on 32 vCPUs (AMD EPYC, Intel Xeon).", "TASK single point of a capacitor in VASP (107 atoms): 729 s on 32 vCPUs (Intel Xeon).", "r²SCAN+rVV10 band edges and Berry phase of a crystal that repeats the film's middle in VASP (12 atoms): 97 s on 32 vCPUs (AMD EPYC)."]}